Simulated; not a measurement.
{"series": "Ordered monolayers: R = dodecyl; bare rutile SnO₂(110); 3.11 molecules per nm²", "what_changes": "the head", "about": "These values are gathered from the members' own records, and the series may have further members that aren't given here. A pair of members is compared in the methods that have both. The methods disagree on it if two put it in opposite orders, each by more than any stated margin, and it's otherwise too close to tell if one is within that margin. Signs are counted likewise. A percentage is null where the mean size is within the margin. Agreement between methods doesn't show that they're right.", "quantities": [{"quantity": "the energy of the equation, per molecule, in eV", "methods_and_checks": ["Plane-wave PAW DFT in VASP 6.6.1, at 0 K with no vibrations. rev-vdW-DF2 relaxed the structures, and r²SCAN+rVV10, optB88-vdW and BEEF-vdW are single points on those. These calculations missed our marks against measured monolayers, as their changes of work function are off by 69 to 87%, mostly too negative, and their energies are unchecked. A second, harder search of 55 random layers found a packing over 0.1 eV lower for 3 of them, by up to 0.3 eV (16%). It moved their changes of work function, which depend strongly on the packing, by about 0.14 eV (12%) on average, and by up to 1.6 eV."], "members": [{"member": "R–COOH → RCOO* + H*", "rev-vdW-DF2": -3.23, "r²SCAN+rVV10": -3.56, "optB88-vdW": -3.74, "BEEF-vdW": -2.72}, {"member": "R–NH₂ → RNH₂*", "rev-vdW-DF2": -2.66, "r²SCAN+rVV10": -2.89, "optB88-vdW": -3.15, "BEEF-vdW": -2.04}, {"member": "R–OH → RO* + H*", "rev-vdW-DF2": -2.61, "r²SCAN+rVV10": -2.85, "optB88-vdW": -3.09, "BEEF-vdW": -2.03}, {"member": "R–PO(OH)₂ → RPO₃H* + H*", "note": "A proton has passed between the cell's heads, which hold 0 and 2 acidic H, so the equation gives only their average form.", "rev-vdW-DF2": -4.17, "r²SCAN+rVV10": -4.62, "optB88-vdW": -4.7, "BEEF-vdW": -3.48}, {"member": "R–SH → RS* + H*", "rev-vdW-DF2": -2.71, "r²SCAN+rVV10": -2.95, "optB88-vdW": -3.16, "BEEF-vdW": -2.2}, {"member": "R–SO₃H → RSO₃* + H*", "rev-vdW-DF2": -3.55, "r²SCAN+rVV10": -3.96, "optB88-vdW": -4.1, "BEEF-vdW": -3.06}], "agreement": {"margin": 0.1, "all methods": {"on_each_member's_sign": {"agree": 6, "disagree": 0}, "on_each_pair's_order": {"agree": 12, "disagree": 0, "too_close_to_tell": 3}}, "r²SCAN+rVV10 against rev-vdW-DF2": {"on_each_member's_sign": {"agree": 6, "disagree": 0}, "on_each_pair's_order": {"agree": 12, "disagree": 0, "too_close_to_tell": 3}, "mean_difference": -0.317, "mean_absolute_difference_as_percent_of_the_mean_size": 10.0, "mean_absolute_difference_in_changes_between_members_as_percent_of_their_mean_size": 15.5}, "optB88-vdW against rev-vdW-DF2": {"on_each_member's_sign": {"agree": 6, "disagree": 0}, "on_each_pair's_order": {"agree": 12, "disagree": 0, "too_close_to_tell": 3}, "mean_difference": -0.502, "mean_absolute_difference_as_percent_of_the_mean_size": 15.9, "mean_absolute_difference_in_changes_between_members_as_percent_of_their_mean_size": 6.1}, "BEEF-vdW against rev-vdW-DF2": {"on_each_member's_sign": {"agree": 6, "disagree": 0}, "on_each_pair's_order": {"agree": 12, "disagree": 0, "too_close_to_tell": 3}, "mean_difference": 0.567, "mean_absolute_difference_as_percent_of_the_mean_size": 18.0, "mean_absolute_difference_in_changes_between_members_as_percent_of_their_mean_size": 12.7}}}, {"quantity": "the change of work function, in eV", "methods_and_checks": ["Plane-wave PAW DFT in VASP 6.6.1, at 0 K with no vibrations. rev-vdW-DF2 relaxed the structures, and r²SCAN+rVV10, optB88-vdW and BEEF-vdW are single points on those. These calculations missed our marks against measured monolayers, as their changes of work function are off by 69 to 87%, mostly too negative, and their energies are unchecked. A second, harder search of 55 random layers found a packing over 0.1 eV lower for 3 of them, by up to 0.3 eV (16%). It moved their changes of work function, which depend strongly on the packing, by about 0.14 eV (12%) on average, and by up to 1.6 eV."], "members": [{"member": "R–COOH → RCOO* + H*", "rev-vdW-DF2": -1.74, "r²SCAN+rVV10": -1.79, "optB88-vdW": -1.74, "BEEF-vdW": -1.67}, {"member": "R–NH₂ → RNH₂*", "rev-vdW-DF2": -2.45, "r²SCAN+rVV10": -2.51, "optB88-vdW": -2.45, "BEEF-vdW": -2.44}, {"member": "R–OH → RO* + H*", "rev-vdW-DF2": -1.19, "r²SCAN+rVV10": -1.22, "optB88-vdW": -1.19, "BEEF-vdW": -1.14}, {"member": "R–PO(OH)₂ → RPO₃H* + H*", "note": "A proton has passed between the cell's heads, which hold 0 and 2 acidic H, so the equation gives only their average form.", "rev-vdW-DF2": -1.35, "r²SCAN+rVV10": -1.39, "optB88-vdW": -1.34, "BEEF-vdW": -1.28}, {"member": "R–SH → RS* + H*", "rev-vdW-DF2": -1.43, "r²SCAN+rVV10": -1.42, "optB88-vdW": -1.43, "BEEF-vdW": -1.36}, {"member": "R–SO₃H → RSO₃* + H*", "rev-vdW-DF2": -1.49, "r²SCAN+rVV10": -1.52, "optB88-vdW": -1.49, "BEEF-vdW": -1.42}], "agreement": {"margin": 0.3, "all methods": {"on_each_member's_sign": {"agree": 6, "disagree": 0}, "on_each_pair's_order": {"agree": 8, "disagree": 0, "too_close_to_tell": 7}}, "r²SCAN+rVV10 against rev-vdW-DF2": {"on_each_member's_sign": {"agree": 6, "disagree": 0}, "on_each_pair's_order": {"agree": 8, "disagree": 0, "too_close_to_tell": 7}, "mean_difference": -0.0333, "mean_absolute_difference_as_percent_of_the_mean_size": 2.3, "mean_absolute_difference_in_changes_between_members_as_percent_of_their_mean_size": 5.6}, "optB88-vdW against rev-vdW-DF2": {"on_each_member's_sign": {"agree": 6, "disagree": 0}, "on_each_pair's_order": {"agree": 8, "disagree": 0, "too_close_to_tell": 7}, "mean_difference": 0.00167, "mean_absolute_difference_as_percent_of_the_mean_size": 0.1, "mean_absolute_difference_in_changes_between_members_as_percent_of_their_mean_size": 0.7}, "BEEF-vdW against rev-vdW-DF2": {"on_each_member's_sign": {"agree": 6, "disagree": 0}, "on_each_pair's_order": {"agree": 8, "disagree": 0, "too_close_to_tell": 7}, "mean_difference": 0.0567, "mean_absolute_difference_as_percent_of_the_mean_size": 3.5, "mean_absolute_difference_in_changes_between_members_as_percent_of_their_mean_size": 4.8}}}]}